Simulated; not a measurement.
{"series": "Interstitial N at the dislocations of Ir", "what_changes": "the dislocation", "about": "These values are gathered from the members' own records, and the series may have further members that aren't given here. A pair of members is compared in the methods that have both. The methods disagree on it if two put it in opposite orders, each by more than any stated margin, and it's otherwise too close to tell if one is within that margin. Signs are counted likewise. A percentage is null where the mean size is within the margin. Agreement between methods doesn't show that they're right.", "quantities": [{"quantity": "the binding energy at the best place found, in eV (positive for attraction)", "methods_and_checks": ["Plane-wave PAW DFT, on periodic arrays of dislocations 1 to 4 nm apart. PBEsol relaxed the structures, or RPBE those of Fe, Co and Ni, and the other methods are single points. This kind of calculation narrowly missed its check against measurements. r²SCAN gave 9 of 13 bindings within a factor of 1.5 (median error 18%), while H in Al, N in Fe, O in Ta and Ag in Al were 36 to 70% too weak. Differences between like cases had 13 of 16 signs right, but a median error of 53%, where 50% was allowed. That covers only the hosts Al, Fe, Ni, Cu, Ag, Ta and W."], "members": [{"member": "1/2⟨110⟩ 60° dislocation"}, {"member": "1/2⟨110⟩ edge dislocation", "note": "Its record lists doubts.", "PBEsol": 2.0}]}]}